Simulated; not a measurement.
{"material": "amorphous Si₅₁Al₄₁Ti₈ oxide", "family": "silicate, aluminate and oxynitride glasses", "design": {"Al": 41, "Mg": 0, "Sr": 0, "La": 0, "Y": 0, "Sc": 0, "Ta": 0, "Ti": 8, "nitrogen": 0}, "nominal_atomic_percent": {"Si": 18.25, "Al": 14.67, "Ti": 2.86, "O": 64.22}, "method": "One small cell of this glass, which a learned potential quenched from the melt. r²SCAN in the DFT code relaxed the atoms without spin, in a cell whose volume the potential had set, and HSE06 was run on the result. A gap lies between a cell's highest filled and lowest empty levels at Γ, so tail and defect states count. The formation energy is from the elements' crystals and O₂ and N₂ molecules, with no correction. The quench is many orders of magnitude faster than any real melt's, and the glass has no hydrogen or pores, so a deposited film may be denser or lighter. This composition may crystallise or unmix when it is really melted.", "check_against_measurements": "None of these values has been checked against measurements.", "atoms_in_the_cell": {"Al": 12, "O": 52, "Si": 15, "Ti": 2}, "shows_crystalline_order": false, "formation_energy_ev_per_atom": -2.982, "r2scan_gap_ev": 2.551, "hse06_gap_ev": 3.853, "relaxation": {"converged": true, "steps": 7, "energy_change_ev": -0.125, "largest_force_left_ev_per_angstrom": 0.033}, "structure_from_the_learned_potential": {"cubic_cell_side_angstrom": 10.411, "positions_angstrom": {"Al": [[1.656, 3.801, 4.722], [3.96, 2.633, 5.579], [3.455, 2.371, 8.778], [2.004, 5.278, 9.292], [4.12, 0.187, 6.501], [6.182, 8.014, 3.145], [8.631, 9.112, 3.63], [6.658, 6.158, 0.71], [4.344, 5.258, 5.886], [1.077, 10.036, 1.73], [0.02, 2.684, 8.463], [7.935, 4.084, 9.211]], "O": [[7.43, 9.066, 2.276], [3.075, 6.388, 2.274], [1.575, 4.421, 3.154], [1.661, 4.918, 0.524], [0.915, 9.555, 8.485], [7.41, 7.799, 0.074], [4.953, 5.701, 7.413], [9.619, 6.231, 6.744], [1.808, 6.986, 9.007], [2.262, 10.411, 2.952], [6.692, 9.776, 9.374], [1.896, 7.83, 4.06], [4.171, 1.663, 2.367], [9.78, 7.887, 9.446], [9.271, 2.527, 9.817], [8.148, 5.83, 9.027], [8.667, 2.421, 1.916], [5.321, 5.872, 10.052], [0.814, 4.407, 8.219], [10.283, 9.102, 2.725], [2.512, 2.256, 4.413], [4.043, 6.489, 4.789], [4.15, 1.892, 7.2], [7.245, 8.214, 4.638], [6.265, 3.775, 8.726], [1.442, 8.863, 0.505], [8.432, 0.169, 0.511], [3.532, 4.187, 8.967], [7.754, 2.678, 5.401], [6.372, 6.523, 2.336], [7.609, 4.54, 0.675], [2.395, 0.026, 6.623], [10.323, 1.286, 7.164], [7.651, 0.293, 7.106], [9.574, 7.565, 4.414], [9.013, 3.695, 7.702], [0.211, 3.98, 5.656], [4.116, 1.549, 10.111], [4.351, 0.852, 4.844], [7.436, 5.385, 5.315], [0.394, 1.069, 1.07], [2.968, 4.15, 5.888], [6.935, 3.861, 3.199], [5.316, 9.528, 7.103], [5.701, 10.297, 1.104], [0.43, 6.536, 2.255], [4.5, 8.47, 3.279], [1.71, 1.811, 8.608], [6.196, 2.454, 1.046], [7.666, 8.072, 7.671], [5.336, 3.794, 5.277], [8.896, 0.128, 4.629]], "Si": [[7.117, 9.59, 0.594], [6.749, 9.543, 7.811], [3.278, 1.051, 3.543], [1.289, 0.448, 7.674], [0.961, 8.274, 9.511], [9.312, 1.498, 0.738], [5.012, 1.346, 1.004], [0.443, 7.687, 3.372], [5.101, 4.911, 8.799], [1.709, 5.508, 2.003], [6.917, 3.915, 4.793], [7.334, 3.32, 1.754], [8.311, 7.397, 9.113], [3.416, 7.325, 3.58], [10.106, 4.725, 6.973]], "Ti": [[8.681, 1.219, 5.98], [8.213, 6.966, 5.713]]}}, "structure_relaxed_by_dft": {"cubic_cell_side_angstrom": 10.411, "positions_angstrom": {"Al": [[1.694, 3.816, 4.717], [3.969, 2.62, 5.602], [3.471, 2.39, 8.791], [2.01, 5.3, 9.304], [4.113, 0.165, 6.524], [6.155, 8.037, 3.154], [8.622, 9.109, 3.64], [6.617, 6.171, 0.728], [4.335, 5.266, 5.881], [1.071, 10.036, 1.746], [0.032, 2.681, 8.47], [7.914, 4.09, 9.216]], "O": [[7.413, 9.075, 2.304], [3.051, 6.466, 2.21], [1.646, 4.464, 3.167], [1.639, 4.924, 0.526], [0.926, 9.589, 8.536], [7.393, 7.824, 0.074], [4.973, 5.722, 7.395], [9.605, 6.227, 6.727], [1.803, 7.002, 9.005], [2.247, 0.004, 2.98], [6.823, 9.847, 9.325], [1.888, 7.814, 4.073], [4.224, 1.596, 2.374], [9.766, 7.888, 9.432], [9.279, 2.513, 9.818], [8.116, 5.837, 9.037], [8.686, 2.453, 1.915], [5.304, 5.895, 10.046], [0.816, 4.416, 8.225], [10.274, 9.1, 2.752], [2.568, 2.276, 4.399], [4.043, 6.428, 4.714], [4.154, 1.87, 7.218], [7.227, 8.197, 4.664], [6.25, 3.778, 8.725], [1.413, 8.834, 0.54], [8.458, 0.165, 0.583], [3.534, 4.208, 8.957], [7.777, 2.68, 5.369], [6.33, 6.553, 2.345], [7.569, 4.543, 0.673], [2.38, 0.021, 6.621], [10.311, 1.275, 7.172], [7.614, 0.255, 6.992], [9.548, 7.575, 4.426], [9.018, 3.694, 7.704], [0.237, 3.993, 5.656], [4.112, 1.542, 10.12], [4.352, 0.826, 4.868], [7.43, 5.383, 5.281], [0.414, 1.086, 1.082], [2.982, 4.134, 5.927], [6.89, 3.854, 3.178], [5.289, 9.484, 7.134], [5.693, 10.233, 1.036], [0.409, 6.528, 2.28], [4.481, 8.503, 3.311], [1.716, 1.826, 8.603], [6.231, 2.395, 1.024], [7.644, 8.048, 7.652], [5.347, 3.789, 5.284], [8.931, 0.144, 4.62]], "Si": [[7.147, 9.583, 0.581], [6.752, 9.526, 7.782], [3.292, 1.031, 3.555], [1.286, 0.455, 7.681], [0.95, 8.278, 9.525], [9.333, 1.51, 0.757], [5.032, 1.3, 0.994], [0.433, 7.681, 3.393], [5.108, 4.931, 8.79], [1.715, 5.541, 1.997], [6.91, 3.894, 4.774], [7.329, 3.314, 1.739], [8.292, 7.404, 9.115], [3.404, 7.327, 3.553], [10.11, 4.723, 6.978]], "Ti": [[8.692, 1.209, 5.966], [8.199, 6.945, 5.699]]}}, "run_times": ["a learned potential's quench at 7 K/ps in LAMMPS, 4 melts to a run, 4 runs (397 to 402 atoms): 4,679 to 5,575 s each on 4 vCPUs (AMD EPYC, Intel Xeon).", "a learned potential's quench of 6 small cells in LAMMPS (81 atoms): 143 s on 4 vCPUs (AMD EPYC).", "r²SCAN relaxation, 6 runs (81 atoms): 20 to 84 s each on 16 vCPUs (AMD EPYC).", "r²SCAN single point, 6 runs (81 atoms): 5 to 9 s each on 16 vCPUs (AMD EPYC, Intel Xeon).", "HSE06 single point, 6 runs (81 atoms): 14 to 32 s each on 16 vCPUs (AMD EPYC, Intel Xeon)."]}